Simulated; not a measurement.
{"series": "Competing phases: a (001) superlattice of rutile TiO₂ and another oxide, with 7 and 1 planes of cations in turn, stress-free", "what_changes": "that oxide", "about": "These values are gathered from the members' own records, and the series may have further members that aren't given here. A pair of members is compared in the methods that have both. The methods disagree on it if two put it in opposite orders, each by more than any stated margin, and it's otherwise too close to tell if one is within that margin. Signs are counted likewise. A percentage is null where the mean size is within the margin. Agreement between methods doesn't show that they're right.", "quantities": [{"quantity": "its energy over the compounds into which it could split, in meV per formula unit", "methods_and_checks": ["DFT in VASP at 0 K, in small ordered cells, from structures that the learned potential PET-MAD proposed. Each functional has its own relaxations, but for HSE06, which is on the r²SCAN+rVV10 structures. For such cells it has no check against measurements."], "members": [{"member": "GeO₂", "r²SCAN+rVV10": 31.2, "PBEsol": 28.4, "LDA": 31.3, "HSE06": 31.5}, {"member": "SnO₂", "r²SCAN+rVV10": 35.0, "PBEsol": 36.1, "LDA": 39.7, "HSE06": 34.3}], "agreement": {"margin": 1.5, "all methods": {"on_each_member's_sign": {"agree": 2, "disagree": 0}, "on_each_pair's_order": {"agree": 1, "disagree": 0}}, "PBEsol against r²SCAN+rVV10": {"on_each_member's_sign": {"agree": 2, "disagree": 0}, "on_each_pair's_order": {"agree": 1, "disagree": 0}, "mean_difference": -0.85, "mean_absolute_difference_as_percent_of_the_mean_size": 5.9, "mean_absolute_difference_in_changes_between_members_as_percent_of_their_mean_size": 102.6}, "LDA against r²SCAN+rVV10": {"on_each_member's_sign": {"agree": 2, "disagree": 0}, "on_each_pair's_order": {"agree": 1, "disagree": 0}, "mean_difference": 2.4, "mean_absolute_difference_as_percent_of_the_mean_size": 7.3, "mean_absolute_difference_in_changes_between_members_as_percent_of_their_mean_size": 121.1}, "HSE06 against r²SCAN+rVV10": {"on_each_member's_sign": {"agree": 2, "disagree": 0}, "on_each_pair's_order": {"agree": 1, "disagree": 0}, "mean_difference": -0.2, "mean_absolute_difference_as_percent_of_the_mean_size": 1.5, "mean_absolute_difference_in_changes_between_members_as_percent_of_their_mean_size": 26.3}}}]}